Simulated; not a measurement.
{"material": "Pm-3m Cu₃Au(100) on P3₁21 Se(10-10)", "family": "metals on semiconductors and insulators", "design": {"substrate": "Se", "film": "Cu3Au", "fit": 1}, "method": "One abrupt interface between two stoichiometric slabs in vacuum, at 0 K, with the film strained to the substrate. Indices are on the axes of each space group's standard setting. Each crystal was relaxed beforehand in r²SCAN+rVV10 in VASP. The learned potential PET-MAD ranked its faces and endings, and with D3 chose the arrangement, and but for magnetic metals and some other magnets set the film's thinning and inner displacements and each slab's far face, which DFT holds as they are. r²SCAN+rVV10 in our DFT code (PAW, 480 eV, dipole correction) relaxed up to 6 Å on each side of the interface, and the same atoms of each slab alone, for up to three pairs of endings. The values are those of the pair with the highest work of separation less the cost of its two cuts, which is the potential's less what the bare slabs gain in DFT. Band edges are those of the unstrained bulk crystals in HSE06, plus any spin–orbit shift from r²SCAN in VASP, lined up by the atoms' potentials in each slab's middle, and followed to the interface along any field there.", "check_against_measurements": {"summary": "The barriers were compared with published measurements on 249 pairs, whatever face was measured and with a pair's two barriers related by its measured gap, and were 0.45 eV off for electrons and 0.53 for holes (root mean square), with the largest misses on wide gaps. Their differences between two substrates under one metal beat predicting none, though for electrons only narrowly without the gaps of over 5 eV, but those between two metals on one substrate didn't: they were 0.44 eV off against 0.38, though 70% of those measured at 0.2 eV or more had the right sign. The works were compared with those of 62 pairs, mostly from liquid drops on ceramics or glass and then raised by 28% (the median by which the solid metals' calculated surface energies exceed their liquids' measured surface tensions), and were 0.76 J/m² too high on average, most of all on nitrides, SiC and diamond, and their differences were worse than predicting none (1.04 against 0.54 J/m²). The dipole is unchecked. Where two metals' barriers were calculated to differ by 0.65 eV or more, the measured difference was typically a third of that, so a ranking of metals is the calculation's, and may not hold in real contacts. The 25 electron barriers that were calculated at 0.6 eV or less, with 1.5 eV or more for holes, were 0.5 eV too low on average. About a fifth of the library was added after this comparison: most of its magnets, ordered alloys and semimetals, every crystal of over 24 atoms, and those with Pr, Nd or a noble gas. Eleven electron barriers with those metals, seven of them Cr's, were then 0.77 eV off, or 0.43 without Cr on BN, which was 2.2 eV too low. Three more were stopped unfinished.", "properties": {"electron barrier": {"bar": "missed, with an error in a change of substrate of 0.63 eV, against a bar of 0.40 and 1.31 for predicting no change", "least_change_taken_as_resolved": "0.65 eV"}, "hole barrier": {"bar": "missed, with an error in a change of substrate of 0.80 eV, against a bar of 0.40 and 1.71 for predicting no change", "least_change_taken_as_resolved": "0.8 eV"}}, "failed": {"a barrier's change between two metals on one substrate": "an error of 0.44 eV, against a bar of 0.40 and 0.38 for predicting no change", "work of separation": "an error in a change of 1.04 J/m², against a bar of 0.45 and 0.54 for predicting no change"}}, "known_limit": "Against measurements of liquid metals on crystals with a gap, this method's works of separation did worse than predicting no change. They are those of ideal, clean faces, and can be many times the measured ones, above all on diamond, SiC and nitrides.", "warnings": ["Nothing tests how far the two crystals would react in time, or whether this interface could be grown. Other faces, endings or oxygen contents can give very different values."], "caution": "Some of these results are doubtful; see the notes after them.", "substrate": {"formula": "Se", "space_group": "P3_121", "lattice_lengths_A": [4.312, 4.312, 5.031], "face": "(10-10)", "cells_in_the_ending": 1, "outer_planes_before_relaxing": "Se, Se at 0.9 Å, Se at 1.7 Å", "hse06_gap_eV": 1.57, "r2scan_rvv10_gap_without_spin_orbit_coupling_eV": 1.09, "spin_orbit_coupling_included": true, "bare_ionisation_energy_eV": 5.42, "bare_electron_affinity_eV": 3.85}, "film": {"formula": "Cu3Au", "space_group": "Pm-3m", "lattice_lengths_A": [3.726, 3.726, 3.726], "face": "(100)", "cells_in_the_ending": 1, "outer_planes_before_relaxing": "Cu₂, CuAu at 1.9 Å", "on_the_relaxed_bare_face": "each element's outermost atom lies at a depth of 0.0 Å for Cu and 1.8 Å for Au", "note": "The lattice lengths are the unstrained crystal's, and the bare levels the strained film's.", "bare_work_function_eV": 4.58}, "fit": "8 cells of Cu₃Au(100) on 5 of Se(10-10), with [011] along [0001], in 108.5 Å² and 218 atoms; the film is strained by +2.3% and −4.5% in the plane and +1.3% along its normal", "values": {"electron_barrier_eV": 1.06, "hole_barrier_eV": 0.52, "work_of_separation_J_per_m2": 1.84, "shortest_distance_across_A": 2.32, "interface_dipole_eV": -0.32}, "standard_errors": {}, "definitions": {"electron_barrier_eV": "The substrate's conduction edge less the Fermi level.", "hole_barrier_eV": "The Fermi level less the substrate's valence edge.", "work_of_separation_J_per_m2": "The energy to part the interface into two relaxed slabs, with the film still strained.", "shortest_distance_across_A": "The shortest distance between an atom of the substrate and one of the film.", "interface_dipole_eV": "How far joining raises the film's levels against the substrate's, from where a common vacuum level puts them."}, "search": ["the learned potential PET-MAD, with D3's dispersion, relaxed 32 placings of 2 pairs of endings, and has a work of separation of 2.00 J/m² for this one", "Se ends, before relaxing and in one cell of its face, in Se, Se at 0.9 Å, Se at 1.7 Å", "Cu₃Au ends, before relaxing and in one cell of its face, in Cu₂, CuAu at 1.9 Å"], "other_endings": ["in the same DFT with Cu₃Au ending in CuAu, Cu₂ at 1.9 Å, which ranks 0.96 J/m² behind: electron barrier 0.97 eV, hole barrier 0.60 eV, dipole +0.08 eV and work of separation 0.88 J/m², with a bare work function of 4.90 eV for Cu₃Au and Cu–Se nearest across (its joined cell's furthest atom, of Se, moved 1.40 Å; less sure, for a rearranged joined cell and the start of a reaction or of mixing)"], "bonding": "shortest distance across 2.32 Å (Cu–Se, the film's atom first); contacts within 1.17 times their covalent radii and 0.7 Å of both atoms' shortest: Cu–Se 28.6 per nm² at 2.32–2.82 Å", "structure": {"cell_A": [[0.0, 5.031, 0.0], [-21.56, 0.0, 0.0], [0.0, 0.0, 50.4]], "symbols": "Se Se Se Se Se Se Se Se Se Se Se Se Se Se Se Se Se Se Se Se Se Se Se Se Se Se Se Se Se Se Se Se Se Se Se Se Se Se Se Se Se Se Se Se Se Se Se Se Se Se Se Se Se Se Se Se Se Se Se Se Se Se Se Se Se Se Se Se Se Se Se Se Se Se Se Se Se Se Se Se Se Se Se Se Se Se Se Se Se Se Cu Au Cu Cu Cu Au Cu Cu Cu Au Cu Cu Cu Au Cu Cu Cu Au Cu Cu Cu Au Cu Cu Cu Au Cu Cu Cu Au Cu Cu Cu Au Cu Cu Cu Au Cu Cu Cu Au Cu Cu Cu Au Cu Cu Cu Au Cu Cu Cu Au Cu Cu Cu Au Cu Cu Cu Au Cu Cu Cu Au Cu Cu Cu Au Cu Cu Cu Au Cu Cu Cu Au Cu Cu Cu Au Cu Cu Cu Au Cu Cu Cu Au Cu Cu Cu Au Cu Cu Cu Au Cu Cu Cu Au Cu Cu Cu Au Cu Cu Cu Au Cu Cu Cu Au Cu Cu Cu Au Cu Cu Cu Au Cu Cu Cu Au Cu Cu", "substrate_atoms": 90, "positions_from_the_learned_potential_A": [[-14.65, 4.93, 7.35], [-16.06, 1.6, 8.13], [-14.63, 3.26, 9.05], [-16.79, 5.02, 11.23], [-13.92, 1.68, 12.08], [-16.76, 3.35, 12.93], [-14.6, 0.0, 14.96], [-16.07, 1.68, 15.81], [-14.6, 3.35, 16.66], [-16.76, 0.0, 18.69], [-13.92, 1.68, 19.54], [-16.76, 3.35, 20.4], [-14.6, 0.0, 22.43], [-16.03, 1.66, 23.35], [-14.62, 3.38, 24.16], [-17.73, 1.19, 26.07], [-13.76, 1.32, 28.08], [-16.35, 3.67, 28.35], [-10.33, 4.93, 7.35], [-11.75, 1.6, 8.13], [-10.32, 3.26, 9.05], [-12.48, 5.02, 11.23], [-9.61, 1.68, 12.08], [-12.44, 3.35, 12.93], [-10.29, 0.0, 14.96], [-11.76, 1.68, 15.81], [-10.29, 3.35, 16.66], [-12.44, 0.0, 18.69], [-9.61, 1.68, 19.54], [-12.44, 3.35, 20.4], [-10.29, 0.0, 22.43], [-11.75, 1.67, 23.31], [-10.31, 3.37, 24.14], [-12.14, 0.36, 26.54], [-9.32, 1.92, 27.23], [-11.17, 3.93, 28.28], [-6.02, 4.93, 7.35], [-7.44, 1.6, 8.13], [-6.0, 3.26, 9.05], [-8.17, 5.02, 11.23], [-5.29, 1.68, 12.08], [-8.13, 3.35, 12.93], [-5.98, 0.0, 14.96], [-7.45, 1.68, 15.81], [-5.98, 3.35, 16.66], [-8.13, 0.0, 18.69], [-5.29, 1.68, 19.54], [-8.13, 3.35, 20.4], [-5.98, 0.0, 22.43], [-7.51, 1.68, 23.14], [-6.12, 3.37, 24.1], [-8.14, 0.26, 26.06], [-5.7, 1.1, 28.42], [-7.45, 3.55, 27.61], [-1.71, 4.93, 7.35], [-3.13, 1.6, 8.13], [-1.69, 3.26, 9.05], [-3.86, 5.02, 11.23], [-0.98, 1.68, 12.08], [-3.82, 3.35, 12.93], [-1.66, 0.0, 14.96], [-3.14, 1.68, 15.81], [-1.66, 3.35, 16.66], [-3.82, 0.0, 18.69], [-0.98, 1.68, 19.54], [-3.82, 3.35, 20.4], [-1.66, 0.0, 22.43], [-3.08, 1.79, 23.3], [-1.29, 3.76, 24.38], [-3.65, 0.97, 25.42], [-1.74, 1.61, 26.66], [-3.22, 3.7, 28.37], [-18.96, 4.93, 7.35], [-20.38, 1.6, 8.13], [-18.94, 3.26, 9.05], [-21.1, 5.02, 11.23], [-18.23, 1.68, 12.08], [-21.07, 3.35, 12.93], [-18.91, 0.0, 14.96], [-20.39, 1.68, 15.81], [-18.91, 3.35, 16.66], [-21.07, 0.0, 18.69], [-18.23, 1.68, 19.54], [-21.07, 3.35, 20.4], [-18.91, 0.0, 22.43], [-20.14, 1.68, 23.26], [-18.72, 2.89, 24.84], [-21.54, 0.25, 25.7], [-19.05, 1.15, 28.27], [-0.06, 3.64, 28.38], [-11.08, 1.15, 42.9], [-11.08, 3.67, 43.05], [-9.73, 4.92, 41.16], [-12.43, 4.92, 41.16], [-11.08, 1.16, 39.28], [-11.08, 3.67, 39.27], [-9.73, 4.93, 37.41], [-12.43, 4.93, 37.41], [-11.08, 1.16, 35.52], [-11.08, 3.67, 35.52], [-9.75, 4.9, 33.64], [-12.41, 4.95, 33.63], [-11.06, 1.15, 31.78], [-11.12, 3.65, 31.73], [-9.72, 4.91, 29.85], [-12.42, 0.09, 29.91], [-16.47, 1.15, 42.9], [-16.47, 3.67, 43.05], [-15.12, 4.92, 41.16], [-17.82, 4.92, 41.16], [-16.47, 1.16, 39.28], [-16.47, 3.67, 39.27], [-15.12, 4.93, 37.41], [-17.82, 4.93, 37.41], [-16.47, 1.16, 35.52], [-16.47, 3.67, 35.52], [-15.11, 4.96, 33.65], [-17.82, 4.95, 33.67], [-16.44, 1.21, 31.81], [-16.49, 3.74, 31.8], [-14.99, 4.98, 29.78], [-17.7, 4.98, 29.83], [-13.78, 3.67, 42.9], [-13.78, 1.15, 43.05], [-12.43, 2.41, 41.16], [-15.13, 2.41, 41.16], [-13.78, 3.67, 39.28], [-13.78, 1.16, 39.27], [-12.43, 2.41, 37.41], [-15.12, 2.41, 37.41], [-13.78, 3.67, 35.52], [-13.78, 1.16, 35.52], [-12.42, 2.43, 33.65], [-15.11, 2.45, 33.65], [-13.78, 3.74, 31.8], [-13.77, 1.23, 31.76], [-12.54, 2.59, 29.75], [-15.14, 2.47, 29.96], [-0.3, 1.15, 42.9], [-0.3, 3.67, 43.05], [-20.51, 4.92, 41.16], [-1.65, 4.92, 41.16], [-0.3, 1.16, 39.28], [-0.3, 3.67, 39.27], [-20.51, 4.93, 37.41], [-1.65, 4.93, 37.41], [-0.3, 1.16, 35.52], [-0.3, 3.67, 35.52], [-20.51, 4.94, 33.64], [-1.64, 4.93, 33.65], [-0.29, 1.15, 31.71], [-0.31, 3.67, 31.81], [-20.41, 4.9, 29.92], [-1.6, 4.94, 29.77], [-19.17, 3.67, 42.9], [-19.17, 1.15, 43.05], [-17.82, 2.41, 41.16], [-20.52, 2.41, 41.16], [-19.17, 3.67, 39.28], [-19.17, 1.16, 39.27], [-17.82, 2.41, 37.41], [-20.51, 2.41, 37.41], [-19.17, 3.67, 35.52], [-19.17, 1.16, 35.52], [-17.81, 2.43, 33.65], [-20.51, 2.4, 33.64], [-19.15, 3.67, 31.82], [-19.11, 1.15, 31.76], [-17.8, 2.47, 29.85], [-20.46, 2.37, 29.94], [-5.69, 1.15, 42.9], [-5.69, 3.67, 43.05], [-4.34, 4.92, 41.16], [-7.04, 4.92, 41.16], [-5.69, 1.16, 39.28], [-5.69, 3.67, 39.27], [-4.34, 4.93, 37.41], [-7.04, 4.93, 37.41], [-5.69, 1.16, 35.52], [-5.69, 3.67, 35.52], [-4.33, 4.92, 33.64], [-7.07, 4.91, 33.66], [-5.67, 1.13, 31.84], [-5.77, 3.65, 31.8], [-4.4, 4.92, 29.98], [-7.17, 4.77, 29.76], [-3.0, 3.67, 42.9], [-3.0, 1.15, 43.05], [-1.65, 2.41, 41.16], [-4.35, 2.41, 41.16], [-3.0, 3.67, 39.28], [-3.0, 1.16, 39.27], [-1.65, 2.41, 37.41], [-4.34, 2.41, 37.41], [-3.0, 3.67, 35.52], [-3.0, 1.16, 35.52], [-1.65, 2.41, 33.65], [-4.34, 2.4, 33.64], [-3.03, 3.66, 31.81], [-2.92, 1.14, 31.74], [-1.64, 2.43, 29.82], [-4.36, 2.39, 29.94], [-8.39, 3.67, 42.9], [-8.39, 1.15, 43.05], [-7.04, 2.41, 41.16], [-9.74, 2.41, 41.16], [-8.39, 3.67, 39.28], [-8.39, 1.16, 39.27], [-7.04, 2.41, 37.41], [-9.73, 2.41, 37.41], [-8.39, 3.67, 35.52], [-8.39, 1.16, 35.52], [-7.08, 2.39, 33.65], [-9.74, 2.4, 33.63], [-8.43, 3.59, 31.7], [-8.39, 1.07, 31.76], [-7.09, 2.3, 29.91], [-9.72, 2.32, 29.82]], "relaxed_positions_A": [[-14.65, 4.93, 7.35], [-16.06, 1.6, 8.13], [-14.63, 3.26, 9.05], [-16.79, 5.02, 11.23], [-13.92, 1.68, 12.08], [-16.76, 3.35, 12.93], [-14.6, 0.0, 14.96], [-16.07, 1.68, 15.81], [-14.6, 3.35, 16.66], [-16.76, 0.0, 18.69], [-13.92, 1.68, 19.54], [-16.76, 3.35, 20.4], [-14.6, 0.0, 22.43], [-15.97, 1.68, 23.39], [-14.49, 3.39, 24.18], [-17.74, 1.15, 26.17], [-13.75, 1.2, 28.28], [-16.46, 3.68, 28.4], [-10.33, 4.93, 7.35], [-11.75, 1.6, 8.13], [-10.32, 3.26, 9.05], [-12.48, 5.02, 11.23], [-9.61, 1.68, 12.08], [-12.44, 3.35, 12.93], [-10.29, 0.0, 14.96], [-11.76, 1.68, 15.81], [-10.29, 3.35, 16.66], [-12.44, 0.0, 18.69], [-9.61, 1.68, 19.54], [-12.44, 3.35, 20.4], [-10.29, 0.0, 22.43], [-11.79, 1.68, 23.26], [-10.38, 3.39, 24.15], [-12.66, 1.06, 26.21], [-9.32, 1.79, 27.14], [-11.1, 3.81, 28.43], [-6.02, 4.93, 7.35], [-7.44, 1.6, 8.13], [-6.0, 3.26, 9.05], [-8.17, 5.02, 11.23], [-5.29, 1.68, 12.08], [-8.13, 3.35, 12.93], [-5.98, 0.0, 14.96], [-7.45, 1.68, 15.81], [-5.98, 3.35, 16.66], [-8.13, 0.0, 18.69], [-5.29, 1.68, 19.54], [-8.13, 3.35, 20.4], [-5.98, 0.0, 22.43], [-7.51, 1.68, 23.17], [-6.07, 3.36, 24.09], [-8.1, 0.17, 25.98], [-5.73, 1.05, 28.47], [-7.46, 3.46, 27.59], [-1.71, 4.93, 7.35], [-3.13, 1.6, 8.13], [-1.69, 3.26, 9.05], [-3.86, 5.02, 11.23], [-0.98, 1.68, 12.08], [-3.82, 3.35, 12.93], [-1.66, 0.0, 14.96], [-3.14, 1.68, 15.81], [-1.66, 3.35, 16.66], [-3.82, 0.0, 18.69], [-0.98, 1.68, 19.54], [-3.82, 3.35, 20.4], [-1.66, 0.0, 22.43], [-3.14, 1.75, 23.33], [-1.27, 3.73, 24.35], [-3.59, 0.86, 25.44], [-1.67, 1.54, 26.62], [-3.23, 3.66, 28.4], [-18.96, 4.93, 7.35], [-20.38, 1.6, 8.13], [-18.94, 3.26, 9.05], [-21.1, 5.02, 11.23], [-18.23, 1.68, 12.08], [-21.07, 3.35, 12.93], [-18.91, 0.0, 14.96], [-20.39, 1.68, 15.81], [-18.91, 3.35, 16.66], [-21.07, 0.0, 18.69], [-18.23, 1.68, 19.54], [-21.07, 3.35, 20.4], [-18.91, 0.0, 22.43], [-20.02, 1.78, 23.24], [-18.61, 2.88, 24.94], [-21.45, 0.17, 25.66], [-19.17, 1.13, 28.28], [-0.14, 3.65, 28.47], [-11.13, 1.14, 42.96], [-11.13, 3.65, 43.1], [-9.78, 4.91, 41.21], [-12.48, 4.91, 41.21], [-11.13, 1.14, 39.34], [-11.13, 3.65, 39.33], [-9.78, 4.91, 37.46], [-12.48, 4.91, 37.46], [-11.13, 1.14, 35.57], [-11.13, 3.66, 35.57], [-9.77, 4.9, 33.7], [-12.47, 4.93, 33.69], [-11.12, 1.16, 31.83], [-11.15, 3.66, 31.84], [-9.77, 4.98, 29.94], [-12.49, -0.05, 29.95], [-16.52, 1.14, 42.96], [-16.52, 3.65, 43.1], [-15.17, 4.91, 41.21], [-17.87, 4.91, 41.21], [-16.52, 1.14, 39.34], [-16.52, 3.65, 39.33], [-15.17, 4.91, 37.46], [-17.87, 4.91, 37.46], [-16.52, 1.14, 35.57], [-16.52, 3.66, 35.57], [-15.17, 4.93, 33.69], [-17.85, 4.92, 33.71], [-16.49, 1.16, 31.82], [-16.54, 3.68, 31.82], [-15.14, 4.93, 29.91], [-17.83, 4.95, 29.87], [-13.82, 3.65, 42.96], [-13.82, 1.14, 43.1], [-12.47, 2.39, 41.21], [-15.17, 2.39, 41.21], [-13.82, 3.65, 39.34], [-13.82, 1.14, 39.33], [-12.48, 2.4, 37.46], [-15.17, 2.4, 37.46], [-13.82, 3.66, 35.57], [-13.82, 1.14, 35.57], [-12.48, 2.4, 33.7], [-15.17, 2.42, 33.69], [-13.83, 3.69, 31.84], [-13.82, 1.18, 31.81], [-12.46, 2.46, 29.89], [-15.16, 2.43, 29.93], [-0.35, 1.14, 42.96], [-0.35, 3.65, 43.1], [-20.56, 4.91, 41.21], [-1.7, 4.91, 41.21], [-0.35, 1.14, 39.34], [-0.35, 3.65, 39.33], [-20.56, 4.91, 37.46], [-1.7, 4.91, 37.46], [-0.35, 1.14, 35.57], [-0.35, 3.66, 35.57], [-20.55, 4.92, 33.7], [-1.7, 4.91, 33.72], [-0.34, 1.13, 31.8], [-0.37, 3.65, 31.87], [-20.5, 4.9, 30.02], [-1.67, 4.93, 29.84], [-19.21, 3.65, 42.96], [-19.21, 1.14, 43.1], [-17.86, 2.39, 41.21], [-20.56, 2.39, 41.21], [-19.21, 3.65, 39.34], [-19.21, 1.14, 39.33], [-17.87, 2.4, 37.46], [-20.56, 2.4, 37.46], [-19.21, 3.66, 35.57], [-19.21, 1.14, 35.57], [-17.85, 2.4, 33.7], [-20.55, 2.39, 33.7], [-19.2, 3.66, 31.87], [-19.16, 1.14, 31.83], [-17.87, 2.42, 29.87], [-20.53, 2.37, 30.03], [-5.74, 1.14, 42.96], [-5.74, 3.65, 43.1], [-4.39, 4.91, 41.21], [-7.09, 4.91, 41.21], [-5.74, 1.14, 39.34], [-5.74, 3.65, 39.33], [-4.39, 4.91, 37.46], [-7.09, 4.91, 37.46], [-5.74, 1.14, 35.57], [-5.74, 3.66, 35.57], [-4.4, 4.91, 33.68], [-7.11, 4.91, 33.69], [-5.72, 1.11, 31.85], [-5.8, 3.63, 31.82], [-4.38, 4.9, 30.02], [-7.23, 4.74, 29.79], [-3.04, 3.65, 42.96], [-3.04, 1.14, 43.1], [-1.69, 2.39, 41.21], [-4.39, 2.39, 41.21], [-3.04, 3.65, 39.34], [-3.04, 1.14, 39.33], [-1.7, 2.4, 37.46], [-4.39, 2.4, 37.46], [-3.04, 3.66, 35.57], [-3.04, 1.14, 35.57], [-1.7, 2.39, 33.72], [-4.4, 2.38, 33.68], [-3.08, 3.64, 31.86], [-2.97, 1.13, 31.81], [-1.69, 2.38, 29.87], [-4.4, 2.36, 29.97], [-8.43, 3.65, 42.96], [-8.43, 1.14, 43.1], [-7.08, 2.39, 41.21], [-9.78, 2.39, 41.21], [-8.43, 3.65, 39.34], [-8.43, 1.14, 39.33], [-7.09, 2.4, 37.46], [-9.78, 2.4, 37.46], [-8.43, 3.66, 35.57], [-8.43, 1.14, 35.57], [-7.1, 2.38, 33.69], [-9.77, 2.39, 33.69], [-8.45, 3.62, 31.77], [-8.45, 1.1, 31.79], [-7.14, 2.28, 29.92], [-9.76, 2.4, 29.86]], "largest_force_eV_per_A": 0.027}, "notes_on_the_results": {"warnings": ["The joined cell has rearranged, moving an atom of Se in Se by 1.7 Å, and another search could end elsewhere.", "The crystals have begun to react or mix, and the values include that. These atoms have lost at least half of their shortest bonds to their own crystal, and are bonded to the other: 7 Se of Se (from Se to Cu)."]}, "run_times": ["structure search with the learned potential PET-MAD and D3 (218 atoms): 425 s on 16 vCPUs (AMD EPYC).", "r²SCAN+rVV10 potentials and edges of a bulk crystal in our DFT code (3 atoms): 14 s on 16 vCPUs (Intel Xeon).", "HSE06 band edges of a bulk crystal in our DFT code (3 atoms): 12 s on 16 vCPUs (AMD EPYC).", "r²SCAN+rVV10 relaxation of a slab in our DFT code, 7 runs (90 to 218 atoms): 162 to 3,859 s each on 16 vCPUs (Intel Xeon).", "r²SCAN+rVV10 single point of a slab in our DFT code, 2 runs (218 atoms): 477 to 525 s each on 60 vCPUs (AMD EPYC, Intel Xeon).", "r²SCAN+rVV10 single point of a slab in our DFT code, 3 runs (90 to 128 atoms): 124 to 458 s each on 16 vCPUs (Intel Xeon)."]}